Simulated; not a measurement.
{"formula": "Rb2SnGe3O9", "space_group": "P6_3/m", "property": "orbital make-up of the electronic states", "method": {"name": "r²SCAN, with Löwdin's projections of the states", "program": "our DFT code", "known_error": "In our tests on 61 crystals, our DFT code and VASP agreed within 0.05 eV on a centre and 1 point on a share nine times in ten, but another choice of orbitals often changes a share by 10 to 60% of itself, and typically moves a centre by 0.1 eV, or by 0.3 for an early metal's d and 0.7 for a metal's p."}, "notes": ["Our DFT code projects the states on free atoms' orbitals, made orthogonal by Löwdin's method, and our own script averages over energy, so counts and shares are approximate.", "A shell's centre is the mean energy of the middle 80% of its filled states, over all its element's atoms, and its marks are the means around their 10% and 90% points. Its count includes its share of the bonds, so a formally empty shell has one too.", "What a shell has below the lowest energy that is counted, as in the 2s bands of N, O and F, is left out, so its count can be short.", "Energies are from the valence-band top, and states are counted down to −12 eV, or −17 for Rb 4p, Sn 5s and Ge 4s. A shell may have gaps between its marks, so its centre is a mean and needn't be a level. Weight in a distant band can pull a mark far out, and the centre too.", "The shares of the highest filled and the lowest empty state are means over any states that are degenerate with them. Those within 0.3 eV can differ, since a flatter band nearby can outweigh that state.", "These states are calculated without spin–orbit coupling, which would split Rb 4p and Sn 5p.", "The remaining notes are on the crystal's structure and ground state.", "The gap in r²SCAN is typically 20 to 30% too narrow, by our tests."], "caution": "Some of these results are doubtful; see the notes after them.", "values": {"filled_shells": {"Rb 4p": {"electrons_per_atom": 6.0, "centre_eV": -8.42, "lower_mark_eV": -8.7, "upper_mark_eV": -8.3}, "Sn 5s": {"electrons_per_atom": 0.6, "centre_eV": -6.47, "lower_mark_eV": -8.4, "upper_mark_eV": -3.8}, "Sn 5p": {"electrons_per_atom": 0.9, "centre_eV": -3.79, "lower_mark_eV": -6.2, "upper_mark_eV": -1.7}, "Ge 4s": {"electrons_per_atom": 0.5, "centre_eV": -7.16, "lower_mark_eV": -9.7, "upper_mark_eV": -4.4}, "Ge 4p": {"electrons_per_atom": 1.0, "centre_eV": -3.81, "lower_mark_eV": -6.2, "upper_mark_eV": -1.7}, "O 2p": {"electrons_per_atom": 5.1, "centre_eV": -1.99, "lower_mark_eV": -5.6, "upper_mark_eV": -0.4}}, "shares_within_0.3_eV_of_the_valence_band_top_percent": {"O 2p": 98, "the rest": 2}, "shares_within_0.3_eV_of_the_conduction_band_bottom_percent": {"Ge 4s": 19, "O 2p": 15, "Sn 5s": 11, "Ge 4p": 1, "the rest": 54}, "shares_of_the_highest_filled_state_percent": {"O 2p": 99, "the rest": 1}, "shares_of_the_lowest_empty_state_percent": {"Ge 4s": 19, "O 2p": 12, "Sn 5s": 11, "the rest": 58}}, "structure": {"cell": {"a": 7.15, "c": 10.483}, "sites": [["Rb", "4f", "1/3", "2/3", 0.0568], ["Sn", "2b", 0, 0, 0], ["Ge", "6h", 0.3719, 0.1291, 0.25], ["O", "6h", 0.4828, 0.4121, 0.25], ["O", "12i", 0.013, 0.7684, 0.6083]], "relaxed_in": "r²SCAN", "starting_structure": "a guess, made by putting other elements into another crystal's structure, and relaxing or resizing it with learned potentials"}, "ground_state": {"method": "r²SCAN", "program": "our DFT code", "energy_above_hull_meV_per_atom": 0, "magnetic_order": "none"}, "notes_on_the_results": {"notes": ["The highest energy at which Rb 4p holds most of the states is −8.22 eV, with no empty range between that and the next filled states.", "The rest of the states lies in shells that aren't named, such as most elements' outer s, or in no orbital, as between the atoms. At the conduction-band bottom it is so large that the named shells are a poor description. Most metals' empty p shells aren't projected on, so their neighbours' counts and shares take in part of that weight."]}, "run_times": {"this_property": ["Our DFT code, r²SCAN single point with density of states (30 atoms, 48 k-points, 486-point k-mesh for the density of states): 47 s on 16 vCPUs (Intel Xeon)."]}}